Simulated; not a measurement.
{"formula": "Ba3CeZrS6", "space_group": "R-3c", "property": "band gap", "method": {"name": "HSE06, without phonons or spin–orbit coupling", "program": "dft", "known_error": "We have no test on such magnets, and in our tests on 44 magnetic insulators of 3d metals HSE06 missed the measured gap by 0.7 eV on average."}, "notes": ["Whether the gap is direct is judged in the zone of the magnetic cell, which is twice as large as the crystal's primitive cell and folds its bands.", "The remaining notes are on the crystal's structure and ground state.", "r²SCAN leaves the 4f electron of trivalent Ce at the Fermi level, which can make an insulator a metal. A partly filled 4f shell has several states in r²SCAN, and a calculation can end in one that is up to 0.1 eV per atom above the lowest.", "r²SCAN+rVV10 can choose the wrong magnetic order, or give one to a crystal that really has none."], "values": {"band_gap_eV": 0.79, "gap_type": "indirect", "least_direct_gap_eV": 0.83}, "structure": {"cell": {"a": 12.179, "c": 13.916}, "sites": [["Ba", "18e", 0.373, 0, 0.25], ["Ce", "6a", 0, 0, 0.25], ["Zr", "6b", 0, 0, 0], ["S", "36f", 0.0258, 0.1841, 0.3894]], "relaxed_in": "r²SCAN+rVV10", "starting_structure": "a guess, made by putting other elements into another crystal's structure, and relaxing or resizing it with learned potentials"}, "ground_state": {"method": "r²SCAN+rVV10", "program": "dft", "energy_above_hull_meV_per_atom": 0, "band_gap_eV": 0.3, "magnetic_order": "antiferromagnetic"}, "run_times": {"this_property": ["HSE06 single point with band energies, with its SCF unconverged (44 atoms, 4 k-points, bands at 9 k-points, spin-polarised): 4.7 min on 32 vCPUs (Intel Xeon).", "HSE06 single point with band energies, 2 runs (44 atoms, 4 k-points, bands at 9 k-points, spin-polarised): 82 min to 2.0 h each on 32 vCPUs (Intel Xeon).", "PBEsol+U single point, 2 runs (44 atoms, 4 k-points, spin-polarised): 2.5 to 6.0 min each on 4 vCPUs (Intel Xeon).", "PBEsol+U single point (44 atoms, 4 k-points, spin-polarised): 4.6 min on 16 vCPUs (AMD EPYC).", "PBEsol+U search for the lowest filling of the orbitals (44 atoms, 4 k-points, spin-polarised, light settings): 2.9 min on 4 vCPUs (AMD EPYC).", "Together these used 112 vCPU-hours."]}}